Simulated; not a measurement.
{"series": "Adsorption of BF3 on Si(111)", "what_changes": "how the surface is ended", "about": "These values are gathered from the members' own records, and the series may have further members that aren't given here. A pair of members is compared in the methods that have both. The methods disagree on it if two put it in opposite orders, each by more than any stated margin, and it's otherwise too close to tell if one is within that margin. Signs are counted likewise. A percentage is null where the mean size is within the margin. Agreement between methods doesn't show that they're right.", "quantities": [{"quantity": "adsorption energy, in eV", "methods_and_checks": ["Plane-wave PAW DFT, with one adsorbate in a periodic slab's cell. A learned potential proposed the poses, r²SCAN+rVV10 relaxed the best, and the other functionals took its lowest structure, which they relaxed again on metals and left as it was elsewhere, so another form may be lower in them. Each value is for the lowest structure found in which the adsorbate stays whole, counted from the clean slab and the free adsorbate, and is negative for binding. A member that reacted in every start, or in effect in its lowest structure, is missing. Reactions weren't searched for and no barrier was calculated, so a member with no remark on a lower product may be only metastable too. Members can also differ in their cell, as each one's coverage shows, and unlike surfaces in their slab's thickness and in how fully they're ended."], "members": [{"member": "Si(111), with one CH₃ on each top Si atom", "note": "0.9 per nm²; no bond to the surface; the search also met a lower product of a reaction, at -0.42 eV in r²SCAN+rVV10; its class is unchecked against measurements", "r²SCAN+rVV10": -0.22, "rev-vdW-DF2": -0.16, "RPBE-D3": -0.16, "HSE06-D3": -0.16, "ωB97M-V": -0.21}, {"member": "Si(111), with one Cl on each top Si atom", "note": "0.9 per nm²; no bond to the surface; its class is unchecked against measurements", "r²SCAN+rVV10": -0.19, "rev-vdW-DF2": -0.14, "RPBE-D3": -0.12, "HSE06-D3": -0.14, "ωB97M-V": -0.18}, {"member": "Si(111), with one H on each top Si atom", "note": "0.9 per nm²; no bond to the surface; its class is unchecked against measurements", "r²SCAN+rVV10": -0.17, "rev-vdW-DF2": -0.14, "RPBE-D3": -0.12, "HSE06-D3": -0.16, "ωB97M-V": -0.17}], "agreement": {"margin": 0.05, "all methods": {"on_each_member's_sign": {"agree": 3, "disagree": 0}, "on_each_pair's_order": {"agree": 0, "disagree": 0, "too_close_to_tell": 3}}, "rev-vdW-DF2 against r²SCAN+rVV10": {"on_each_member's_sign": {"agree": 3, "disagree": 0}, "on_each_pair's_order": {"agree": 0, "disagree": 0, "too_close_to_tell": 3}, "mean_difference": 0.0467, "mean_absolute_difference_as_percent_of_the_mean_size": 24.1, "mean_absolute_difference_in_changes_between_members_as_percent_of_their_mean_size": null}, "RPBE-D3 against r²SCAN+rVV10": {"on_each_member's_sign": {"agree": 3, "disagree": 0}, "on_each_pair's_order": {"agree": 0, "disagree": 0, "too_close_to_tell": 3}, "mean_difference": 0.06, "mean_absolute_difference_as_percent_of_the_mean_size": 31.0, "mean_absolute_difference_in_changes_between_members_as_percent_of_their_mean_size": null}, "HSE06-D3 against r²SCAN+rVV10": {"on_each_member's_sign": {"agree": 3, "disagree": 0}, "on_each_pair's_order": {"agree": 0, "disagree": 0, "too_close_to_tell": 3}, "mean_difference": 0.04, "mean_absolute_difference_as_percent_of_the_mean_size": 20.7, "mean_absolute_difference_in_changes_between_members_as_percent_of_their_mean_size": null}, "ωB97M-V against r²SCAN+rVV10": {"on_each_member's_sign": {"agree": 3, "disagree": 0}, "on_each_pair's_order": {"agree": 0, "disagree": 0, "too_close_to_tell": 3}, "mean_difference": 0.00667, "mean_absolute_difference_as_percent_of_the_mean_size": 3.4, "mean_absolute_difference_in_changes_between_members_as_percent_of_their_mean_size": null}}}]}